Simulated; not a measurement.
{"material": "Pmn2₁ Cu₃AsS₄(010) on P6₃/m Si₃N₄(10-10)", "family": "junctions of semiconductors and insulators", "design": {"substrate": "Si3N4", "film": "Cu3AsS4", "fit": 1}, "method": "One abrupt interface between two stoichiometric slabs in vacuum, at 0 K, with the film strained to the substrate. Indices are on the axes of each space group's standard setting. Each crystal was relaxed beforehand in r²SCAN+rVV10 in VASP. The learned potential PET-MAD ranked its faces and endings, and with D3 chose the arrangement, and but for magnetic metals and some other magnets set the film's thinning and inner displacements and each slab's far face, which DFT holds as they are. r²SCAN+rVV10 in our DFT code (PAW, 480 eV, dipole correction) relaxed up to 6 Å on each side of the interface, and the same atoms of each slab alone, for up to three pairs of endings. The values are those of the pair with the highest work of separation less the cost of its two cuts, which is the potential's less what the bare slabs gain in DFT. Band edges are those of the unstrained bulk crystals in HSE06, plus any spin–orbit shift from r²SCAN in VASP, lined up by the atoms' potentials in each slab's middle, and followed to the interface along any field there.", "check_against_measurements": {"summary": "The valence offsets were compared with published measurements on 103 pairs, whatever face was measured, and the conduction offsets on 40, many of them derived from measured gaps. They were 0.91 and 0.93 eV off (root mean square). Half of the valence offsets were within 0.38 eV, but 19 missed by over 1 eV, and the worst by 3.9 eV. Sorted afterwards, those with a face that is said to be made neutral by a partly filled plane, or with a warning of a field, did no better than predicting no change, and those with a gap of over 6 eV were about 1.2 eV off. The work and the dipole are unchecked. About a fifth of the library was added after this comparison: most of its magnets, ordered alloys and semimetals, every crystal of over 24 atoms, and those with Pr, Nd or a noble gas.", "properties": {"valence offset": {"bar": "missed, with a mean error in a change of 0.92 eV, against a bar of 0.35 and 1.76 for predicting no change", "least_change_taken_as_resolved": "0.95 eV"}, "conduction offset": {"bar": "missed, with a mean error in a change of 0.70 eV, against a bar of 0.35 and 1.42 for predicting no change", "least_change_taken_as_resolved": "0.95 eV"}}}, "warnings": ["Nothing tests how far the two crystals would react in time, or whether this interface could be grown. Other faces, endings or oxygen contents can give very different values."], "caution": "Some of these results are doubtful; see the notes after them.", "substrate": {"formula": "Si3N4", "space_group": "P6_3/m", "lattice_lengths_A": [7.597, 7.597, 2.903], "face": "(10-10)", "cells_in_the_ending": 1, "outer_planes_before_relaxing": "Si, N₃ at 0.6 Å, Si at 1.1 Å, Si at 1.5 Å", "on_the_relaxed_bare_face": "each element's outermost atom lies at a depth of 0.0 Å for N and 0.1 Å for Si", "hse06_gap_eV": 5.79, "r2scan_rvv10_gap_without_spin_orbit_coupling_eV": 4.97, "spin_orbit_coupling_included": false, "bare_ionisation_energy_eV": 7.53, "bare_electron_affinity_eV": 1.74}, "film": {"formula": "Cu3AsS4", "space_group": "Pmn2_1", "lattice_lengths_A": [7.335, 6.383, 6.107], "face": "(010)", "cells_in_the_ending": 1, "outer_planes_before_relaxing": "Cu₂S₂, CuAsS₂ at 1.1 Å", "on_the_relaxed_bare_face": "each element's outermost atom lies at a depth of 0.0 Å for S, 0.7 Å for Cu and 1.1 Å for As", "note": "The lattice lengths are the unstrained crystal's, and the bare levels the strained film's.", "hse06_gap_eV": 0.97, "r2scan_rvv10_gap_without_spin_orbit_coupling_eV": 0.2, "spin_orbit_coupling_included": true, "bare_ionisation_energy_eV": 5.61, "bare_electron_affinity_eV": 4.65}, "fit": "1 cell of Cu₃AsS₄(010) on 2 of Si₃N₄(10-10), with [001] along [0001], in 44.1 Å² and 148 atoms; the film is strained by +3.6% and −4.9% in the plane and +0.2% along its normal", "values": {"valence_offset_eV": 1.41, "conduction_offset_eV": -3.41, "work_of_separation_J_per_m2": 1.36, "shortest_distance_across_A": 1.7, "interface_dipole_eV": -0.51, "alignment": "straddling (type I), with the lower conduction edge in Cu₃AsS₄ and the higher valence edge in Cu₃AsS₄"}, "standard_errors": {}, "definitions": {"valence_offset_eV": "The film's valence edge less the substrate's.", "conduction_offset_eV": "The film's conduction edge less the substrate's.", "work_of_separation_J_per_m2": "The energy to part the interface into two relaxed slabs, with the film still strained.", "shortest_distance_across_A": "The shortest distance between an atom of the substrate and one of the film.", "interface_dipole_eV": "How far joining raises the film's levels against the substrate's, from where a common vacuum level puts them."}, "search": ["the learned potential PET-MAD, with D3's dispersion, relaxed 32 placings, and has a work of separation of 1.49 J/m² for this one", "Si₃N₄ ends, before relaxing and in one cell of its face, in Si, N₃ at 0.6 Å, Si at 1.1 Å, Si at 1.5 Å", "Cu₃AsS₄ ends, before relaxing and in one cell of its face, in Cu₂S₂, CuAsS₂ at 1.1 Å"], "other_endings": [], "bonding": "shortest distance across 1.70 Å (S–N, the film's atom first); contacts within 1.17 times their covalent radii and 0.7 Å of both atoms' shortest: S–N 2.3 per nm² at 1.70 Å, Cu–N 2.3 per nm² at 1.95 Å, S–Si 2.3 per nm² at 2.21 Å, Cu–Si 2.3 per nm² at 2.32 Å", "structure": {"cell_A": [[5.805, 0.0, 0.0], [0.0, 7.597, 0.0], [0.0, 0.0, 57.6]], "symbols": "Si N N N Si Si N N Si Si N N N Si Si N N N Si Si N N Si Si N N N Si Si N N N Si Si N N Si Si N N N Si Si N N N Si Si N N Si Si N N N Si Si N N N Si Si N N Si Si N N N Si Si N N N Si Si N N Si Si N N N Si S S Cu Cu S As Cu S S Cu As S Cu Cu S S S S Cu Cu S As Cu S S Cu As S Cu Cu S S S S Cu Cu S As Cu S S Cu As S Cu Cu S S S S Cu Cu S As Cu S S Cu As S Cu Cu S S", "substrate_atoms": 84, "positions_from_the_learned_potential_A": [[0.72, 7.37, 7.29], [2.18, 3.79, 7.11], [2.18, 6.57, 7.23], [0.73, 1.39, 7.41], [2.18, 2.33, 7.82], [2.18, 5.01, 8.19], [0.73, 5.27, 9.14], [2.18, 2.35, 9.57], [0.73, 2.41, 10.52], [0.72, 5.4, 10.88], [2.18, 6.23, 11.32], [0.73, 1.01, 11.54], [0.73, 3.8, 11.54], [2.18, 0.22, 12.03], [0.73, 3.58, 13.26], [2.18, 7.6, 13.74], [2.18, 2.78, 13.76], [0.73, 5.17, 13.96], [2.18, 6.0, 14.41], [2.18, 1.38, 14.79], [0.73, 1.41, 15.74], [2.18, 6.19, 16.14], [0.73, 6.22, 17.09], [0.73, 1.59, 17.46], [2.18, 2.43, 17.91], [0.73, 4.82, 18.11], [0.73, 0.0, 18.13], [2.18, 4.01, 18.61], [0.73, 7.38, 19.84], [2.18, 3.8, 20.32], [2.18, 6.58, 20.35], [0.73, 1.37, 20.54], [2.19, 2.21, 20.98], [2.19, 5.18, 21.37], [0.72, 5.21, 22.31], [2.2, 2.36, 22.7], [0.73, 2.38, 23.59], [0.71, 5.36, 24.02], [2.17, 6.17, 24.51], [0.77, 0.96, 24.56], [0.63, 3.75, 24.62], [2.21, 0.18, 25.07], [3.63, 7.37, 7.29], [5.08, 3.79, 7.11], [5.08, 6.57, 7.23], [3.63, 1.39, 7.41], [5.08, 2.33, 7.82], [5.08, 5.01, 8.19], [3.63, 5.27, 9.14], [5.08, 2.35, 9.57], [3.63, 2.41, 10.52], [3.63, 5.4, 10.88], [5.08, 6.23, 11.32], [3.63, 1.01, 11.54], [3.63, 3.8, 11.54], [5.08, 0.22, 12.03], [3.63, 3.58, 13.26], [5.08, 7.6, 13.74], [5.08, 2.78, 13.76], [3.63, 5.17, 13.96], [5.08, 6.0, 14.41], [5.08, 1.38, 14.79], [3.63, 1.41, 15.74], [5.08, 6.19, 16.14], [3.63, 6.22, 17.09], [3.63, 1.59, 17.46], [5.08, 2.43, 17.91], [3.63, 4.82, 18.11], [3.63, 0.0, 18.13], [5.08, 4.01, 18.61], [3.63, 7.38, 19.84], [5.08, 3.8, 20.32], [5.08, 6.58, 20.35], [3.63, 1.37, 20.52], [5.07, 2.2, 20.98], [5.07, 5.18, 21.36], [3.63, 5.22, 22.32], [5.06, 2.36, 22.7], [3.63, 2.46, 23.7], [3.62, 5.29, 24.08], [5.07, 6.17, 24.53], [3.67, 0.97, 24.68], [3.57, 3.76, 24.74], [5.14, 0.17, 25.09], [2.79, 4.31, 50.48], [2.79, 0.63, 50.49], [4.82, 4.45, 49.72], [4.82, 0.49, 49.72], [5.77, 2.47, 49.48], [2.18, 2.47, 49.39], [2.37, 6.27, 49.3], [0.08, 6.27, 49.14], [2.87, 2.48, 47.23], [5.11, 2.47, 47.27], [5.12, 6.27, 47.03], [2.92, 6.28, 47.07], [2.22, 4.34, 46.14], [2.22, 0.62, 46.14], [5.79, 4.36, 46.08], [5.79, 0.59, 46.07], [2.88, 4.36, 43.97], [2.88, 0.59, 43.97], [5.11, 4.39, 43.93], [5.11, 0.56, 43.93], [0.03, 2.48, 42.97], [2.23, 2.48, 42.92], [2.23, 6.27, 42.85], [5.8, 6.27, 42.86], [2.9, 2.48, 40.8], [5.14, 2.47, 40.81], [5.13, 6.27, 40.74], [2.93, 6.28, 40.69], [2.21, 4.35, 39.74], [2.21, 0.6, 39.74], [5.79, 4.39, 39.7], [5.79, 0.57, 39.69], [2.88, 4.36, 37.57], [2.88, 0.59, 37.57], [5.11, 4.39, 37.53], [5.11, 0.56, 37.53], [0.03, 2.48, 36.57], [2.23, 2.48, 36.53], [2.23, 6.27, 36.46], [5.8, 6.27, 36.47], [2.9, 2.48, 34.4], [5.14, 2.47, 34.41], [5.13, 6.27, 34.34], [2.93, 6.28, 34.29], [2.21, 4.35, 33.34], [2.21, 0.6, 33.34], [5.79, 4.39, 33.3], [5.79, 0.57, 33.3], [2.88, 4.33, 31.18], [2.84, 0.56, 31.17], [5.12, 4.36, 31.12], [5.06, 0.74, 31.15], [0.01, 2.53, 29.98], [2.23, 2.45, 30.12], [2.17, 6.24, 29.99], [5.75, 6.37, 30.27], [3.04, 2.03, 28.04], [5.23, 2.47, 27.66], [5.23, 5.7, 28.22], [2.99, 5.71, 27.93], [2.98, 3.68, 26.59], [2.12, 0.09, 27.4], [0.74, 3.71, 26.31], [5.67, 0.18, 27.22]], "relaxed_positions_A": [[0.72, 7.37, 7.29], [2.18, 3.79, 7.11], [2.18, 6.57, 7.23], [0.73, 1.39, 7.41], [2.18, 2.33, 7.82], [2.18, 5.01, 8.19], [0.73, 5.27, 9.14], [2.18, 2.35, 9.57], [0.73, 2.41, 10.52], [0.72, 5.4, 10.88], [2.18, 6.23, 11.32], [0.73, 1.01, 11.54], [0.73, 3.8, 11.54], [2.18, 0.22, 12.03], [0.73, 3.58, 13.26], [2.18, 7.6, 13.74], [2.18, 2.78, 13.76], [0.73, 5.17, 13.96], [2.18, 6.0, 14.41], [2.18, 1.38, 14.79], [0.73, 1.41, 15.74], [2.18, 6.19, 16.14], [0.73, 6.22, 17.09], [0.73, 1.59, 17.46], [2.18, 2.43, 17.91], [0.73, 4.82, 18.11], [0.73, 0.0, 18.13], [2.18, 4.01, 18.61], [0.73, 7.38, 19.84], [2.18, 3.8, 20.32], [2.18, 6.58, 20.35], [0.73, 1.37, 20.53], [2.19, 2.2, 20.98], [2.19, 5.18, 21.37], [0.73, 5.21, 22.32], [2.2, 2.36, 22.7], [0.73, 2.38, 23.6], [0.71, 5.36, 24.04], [2.17, 6.17, 24.52], [0.77, 0.96, 24.58], [0.64, 3.75, 24.64], [2.21, 0.18, 25.13], [3.63, 7.37, 7.29], [5.08, 3.79, 7.11], [5.08, 6.57, 7.23], [3.63, 1.39, 7.41], [5.08, 2.33, 7.82], [5.08, 5.01, 8.19], [3.63, 5.27, 9.14], [5.08, 2.35, 9.57], [3.63, 2.41, 10.52], [3.63, 5.4, 10.88], [5.08, 6.23, 11.32], [3.63, 1.01, 11.54], [3.63, 3.8, 11.54], [5.08, 0.22, 12.03], [3.63, 3.58, 13.26], [5.08, 7.6, 13.74], [5.08, 2.78, 13.76], [3.63, 5.17, 13.96], [5.08, 6.0, 14.41], [5.08, 1.38, 14.79], [3.63, 1.41, 15.74], [5.08, 6.19, 16.14], [3.63, 6.22, 17.09], [3.63, 1.59, 17.46], [5.08, 2.43, 17.91], [3.63, 4.82, 18.11], [3.63, 0.0, 18.13], [5.08, 4.01, 18.61], [3.63, 7.38, 19.84], [5.08, 3.8, 20.32], [5.08, 6.58, 20.34], [3.63, 1.37, 20.52], [5.08, 2.2, 20.98], [5.07, 5.18, 21.37], [3.63, 5.22, 22.33], [5.07, 2.36, 22.7], [3.64, 2.45, 23.71], [3.62, 5.29, 24.08], [5.07, 6.17, 24.53], [3.68, 0.96, 24.68], [3.58, 3.76, 24.75], [5.14, 0.17, 25.09], [2.74, 4.35, 50.56], [2.74, 0.67, 50.56], [4.77, 4.49, 49.79], [4.77, 0.53, 49.79], [5.72, 2.51, 49.55], [2.13, 2.51, 49.46], [2.32, 6.31, 49.38], [0.04, 6.31, 49.22], [2.82, 2.52, 47.31], [5.07, 2.51, 47.35], [5.08, 6.31, 47.11], [2.87, 6.31, 47.14], [2.17, 4.38, 46.21], [2.17, 0.65, 46.22], [5.74, 4.39, 46.15], [5.74, 0.63, 46.15], [2.84, 4.4, 44.05], [2.83, 0.63, 44.05], [5.06, 4.43, 44.0], [5.06, 0.59, 44.0], [-0.02, 2.51, 43.05], [2.18, 2.51, 43.0], [2.19, 6.31, 42.93], [5.76, 6.31, 42.94], [2.86, 2.51, 40.88], [5.09, 2.51, 40.89], [5.08, 6.31, 40.82], [2.88, 6.31, 40.77], [2.16, 4.39, 39.81], [2.16, 0.64, 39.82], [5.74, 4.42, 39.77], [5.74, 0.6, 39.77], [2.84, 4.4, 37.65], [2.83, 0.63, 37.65], [5.06, 4.43, 37.61], [5.06, 0.59, 37.6], [-0.02, 2.51, 36.65], [2.18, 2.51, 36.6], [2.19, 6.31, 36.53], [5.76, 6.31, 36.54], [2.86, 2.51, 34.48], [5.09, 2.51, 34.49], [5.08, 6.31, 34.42], [2.88, 6.31, 34.37], [2.16, 4.39, 33.41], [2.16, 0.64, 33.42], [5.74, 4.42, 33.37], [5.74, 0.6, 33.37], [2.86, 4.39, 31.28], [2.79, 0.61, 31.24], [5.09, 4.4, 31.19], [5.01, 0.78, 31.18], [-0.02, 2.57, 30.05], [2.22, 2.49, 30.16], [2.17, 6.26, 30.05], [5.73, 6.41, 30.32], [3.04, 1.97, 28.04], [5.22, 2.53, 27.71], [5.24, 5.7, 28.27], [2.98, 5.67, 28.0], [3.0, 3.64, 26.61], [2.12, 0.04, 27.45], [0.74, 3.73, 26.33], [5.65, 0.19, 27.24]], "largest_force_eV_per_A": 0.056}, "notes_on_the_results": {"warnings": ["The slab of Si₃N₄ carries a field, by which its levels are put 0.21 eV higher at the interface than in its middle. The values are less sure for that.", "Alone, the slab of Si₃N₄ has states deep in its gap, as a face that isn't fully reconstructed does. Its bare levels, the dipole and the work may therefore be far from a real surface's, and so may the line-up where the crystals hardly bond.", "The joined cell has next to no gap in r²SCAN, so the offsets depend on how the states there are filled.", "The joined cell has rearranged, moving an atom of S in Cu₃AsS₄ by 1.2 Å, and another search could end elsewhere."]}, "run_times": ["structure search with the learned potential PET-MAD and D3 (148 atoms): 566 s on 16 vCPUs (AMD EPYC).", "r²SCAN+rVV10 potentials and edges of a bulk crystal in our DFT code, 2 runs (14 to 16 atoms): 7 to 9 s each on 16 vCPUs (AMD EPYC).", "HSE06 band edges of a bulk crystal in our DFT code, 2 runs (14 to 16 atoms): 12 to 26 s each on 16 vCPUs (AMD EPYC, Intel Xeon).", "r²SCAN+rVV10 relaxation of a slab in our DFT code, 3 runs (64 to 148 atoms): 88 to 715 s each on 16 vCPUs (AMD EPYC).", "r²SCAN+rVV10 single point of a slab in our DFT code, 3 runs (64 to 148 atoms): 51 to 244 s each on 16 vCPUs (AMD EPYC)."]}